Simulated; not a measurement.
{"series": "A vacancy at the 1/2⟨111⟩ 71° mixed dislocation in bcc elements", "what_changes": "the host", "about": "These values are gathered from the members' own records, and the series may have further members that aren't given here. A pair of members is compared in the methods that have both. The methods disagree on it if two put it in opposite orders, each by more than any stated margin, and it's otherwise too close to tell if one is within that margin. Signs are counted likewise. A percentage is null where the mean size is within the margin. Agreement between methods doesn't show that they're right.", "quantities": [{"quantity": "the binding energy at the best place found, in eV (positive for attraction)", "methods_and_checks": ["Plane-wave PAW DFT, on periodic arrays of dislocations 1 to 4 nm apart. PBEsol relaxed the structures, or RPBE those of Fe, Co and Ni, and the other methods are single points. This kind of calculation narrowly missed its check against measurements. r²SCAN gave 9 of 13 bindings within a factor of 1.5 (median error 18%), while H in Al, N in Fe, O in Ta and Ag in Al were 36 to 70% too weak. Differences between like cases had 13 of 16 signs right, but a median error of 53%, where 50% was allowed. That covers only the hosts Al, Fe, Ni, Cu, Ag, Ta and W."], "members": [{"member": "Nb"}, {"member": "Mo", "PBEsol": 2.0, "r²SCAN": 2.05, "RPBE": 1.86}, {"member": "Ta"}, {"member": "W", "PBEsol": 2.12, "r²SCAN": 2.15, "RPBE": 1.93}]}]}